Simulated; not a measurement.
{"formula": "RaSc2(SeO3)4", "space_group": "P-1", "property": "Bader charges", "method": {"name": "r²SCAN, with Bader's analysis of the density", "program": "our DFT code", "known_error": "In our tests on over 100 crystals, our DFT code's and VASP's mean charges of an element differed by 0.01 e in the median, and by about 0.3 e at most, in perchlorates, where our DFT code's match a calculation with all the electrons."}, "notes": ["A Bader charge is not an oxidation state: in a salt it's usually smaller, and in an alloy it also counts how the atoms share the space.", "Our own script averages the atoms' charges, and gives any maximum of the density on a bond between two like atoms of a non-metal or metalloid to those atoms.", "The values leave out spin–orbit coupling.", "The remaining notes are on the crystal's structure and ground state.", "Nearly all the compounds of Ra from which the hull is built are copies of like elements' compounds, so a missing competing phase is likelier than usual.", "The gap in r²SCAN is typically 20 to 30% too narrow, by our tests."], "values": {"mean_charges_e": {"Ra": 1.75, "Sc": 2.18, "Se": 2.09, "O": -1.2}, "mean_basin_volumes_Å3": {"Ra": 29.5, "Sc": 8.4, "Se": 16.6, "O": 16.2}}, "structure": {"cell": {"a": 5.404, "b": 7.11, "c": 8.085, "alpha": 85.84, "beta": 89.78, "gamma": 85.63}, "sites": [["Ra", "1a", 0, 0, 0], ["Sc", "1b", 0, 0, 0.5], ["Sc", "1e", 0.5, 0.5, 0], ["Se", "2i", -0.0031, 0.4499, 0.2637], ["Se", "2i", 0.4789, 0.2032, 0.6832], ["O", "2i", 0.0216, 0.7143, 0.5771], ["O", "2i", 0.168, 0.6381, 0.8912], ["O", "2i", 0.2483, 0.932, 0.3073], ["O", "2i", 0.273, 0.0365, 0.675], ["O", "2i", 0.2935, 0.4059, 0.2016], ["O", "2i", 0.4463, 0.2438, 0.8891]], "relaxed_in": "r²SCAN", "starting_structure": "a guess, made by putting other elements into another crystal's structure, with its cell estimated from like compounds, by learned potentials and a fit to DFT's volumes"}, "ground_state": {"method": "r²SCAN", "program": "our DFT code", "energy_above_hull_meV_per_atom": 0, "magnetic_order": "none"}, "run_times": {"this_property": ["Our DFT code, r²SCAN single point with Bader charges (19 atoms, 120 k-points): 23 s on 16 vCPUs (Intel Xeon)."]}}